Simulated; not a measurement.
{"formula": "Ba5IrBi2", "space_group": "Pnma", "property": "orbital make-up of the electronic states", "method": {"name": "r²SCAN+rVV10, with Löwdin's projections of the states", "program": "our DFT code", "known_error": "In our tests on 61 crystals, our DFT code and VASP agreed within 0.05 eV on a centre and 1 point on a share nine times in ten, but another choice of orbitals often changes a share by 10 to 60% of itself, and typically moves a centre by 0.1 eV, or by 0.3 for an early metal's d and 0.7 for a metal's p."}, "notes": ["Our DFT code projects the states on free atoms' orbitals, made orthogonal by Löwdin's method, and our own script averages over energy, so counts and shares are approximate.", "A shell's centre is the mean energy of the middle 80% of its filled states, over all its element's atoms, and its marks are the means around their 10% and 90% points. Its count includes its share of the bonds, so a formally empty shell has one too.", "Energies are from the Fermi level, and states are counted down to −12 eV, or −17 for Ba 5p, Bi 6s and Bi 6p. A shell may have gaps between its marks, so its centre is a mean and needn't be a level. Weight in a distant band can pull a mark far out, and the centre too.", "Densities of states are of both spins, and are converged to about 5%, except beside narrow peaks and in dips. Those at the Fermi level are averaged over about 0.1 eV, so beside a steep edge they take in its tail.", "The rest of the states lies in shells that aren't named, such as most elements' outer s, or in no orbital, as between the atoms. Most metals' empty p shells aren't projected on, so their neighbours' counts and shares take in part of that weight.", "The empty d shell of Ba is projected on for the shares, and not for the counts.", "The d shell of Ba is wide enough to take in part of the neighbours' states, so its weight at the Fermi level can be too high.", "These states are calculated without spin–orbit coupling, which would split Ba 5p, Bi 6p and Ir 5d."], "structure": {"cell": {"a": 13.774, "b": 10.21, "c": 8.932}, "sites": [["Ba", "4c", 0.0027, 0.25, 0.0425], ["Ba", "4c", 0.1928, 0.25, 0.6246], ["Ba", "4c", 0.3015, 0.25, 0.1424], ["Ba", "8d", 0.0713, 0.5126, 0.3163], ["Ir", "4c", 0.0126, 0.25, 0.4405], ["Bi", "8d", 0.1702, 0.0053, 0.9244]], "relaxed_in": "r²SCAN+rVV10", "starting_structure": "a guess, made by putting other elements into another crystal's structure, and relaxing or resizing it with learned potentials"}, "values": {"filled_shells": {"Ba 5p": {"electrons_per_atom": 6.0, "centre_eV": -14.11, "lower_mark_eV": -14.6, "upper_mark_eV": -13.8}, "Ir 5d": {"electrons_per_atom": 8.8, "centre_eV": -1.99, "lower_mark_eV": -2.3, "upper_mark_eV": -1.7}, "Bi 6s": {"electrons_per_atom": 1.8, "centre_eV": -10.17, "lower_mark_eV": -10.7, "upper_mark_eV": -10.1}, "Bi 6p": {"electrons_per_atom": 4.9, "centre_eV": -1.69, "lower_mark_eV": -2.5, "upper_mark_eV": -1.1}}, "states_at_the_fermi_level_per_eV_per_atom": 0.2, "mean_states_per_eV_per_atom_in_ranges_from_the_fermi_level": {"−1.5 to 0 eV": 0.5, "−0.3 to 0 eV": 0.21, "0 to 0.3 eV": 0.25, "0 to 1.5 eV": 0.78}, "shares_at_the_fermi_level_percent": {"Ba 5d": 66, "Bi 6p": 5, "Ir 5d": 4, "the rest": 24}, "states_at_the_fermi_level_per_eV_per_atom_of_its_element": {"Ba 5d": 0.21, "Ir 5d": 0.066, "Bi 6s": 0.001, "Bi 6p": 0.041}}, "ground_state": {"method": "r²SCAN+rVV10", "program": "our DFT code", "energy_above_hull_meV_per_atom": 0, "magnetic_order": "none"}, "notes_on_the_results": {"notes": ["Within 1.5 eV of the Fermi level the density of states, per eV and atom and averaged over about 0.1 eV, is highest (1.50) at −1.45 eV. It stays above half of that from −2.58 to −1.07 eV, which reaches beyond those 1.5 eV. Within 1.5 eV of the Fermi level it is lowest (0.046) at −0.70 eV."]}, "run_times": {"this_property": ["Our DFT code, r²SCAN+rVV10 single point with density of states, 2 runs (32 atoms, 48 k-points, 280-point k-mesh for the density of states): 7.5 to 8.2 min each on 16 vCPUs (Intel Xeon).", "Of these, the runs added for the analysis of the shells (methods run: r²SCAN+rVV10) used 2.0 vCPU-hours.", "Of these, the runs added for the analysis of the Fermi level (methods run: r²SCAN+rVV10) used 2.2 vCPU-hours.", "A calculation may also rest on runs that weren't added for it."]}}